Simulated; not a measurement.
{"material": "P4mm BaTiO₃(100) on P4₂/mnm GeO₂(100)", "family": "junctions of semiconductors and insulators", "design": {"substrate": "GeO2", "film": "BaTiO3", "fit": 1}, "method": "One abrupt interface between two stoichiometric slabs in vacuum, at 0 K, with the film strained to the substrate. Each crystal was relaxed beforehand in r²SCAN+rVV10 in VASP. The learned potential PET-MAD ranked its faces and endings, and with D3 chose the arrangement, and but for a ferromagnet set the film's thinning and inner displacements and each slab's far face, which DFT holds as they are. r²SCAN+rVV10 in our DFT code (PAW, 480 eV, dipole correction) relaxed up to 6 Å on each side of the interface, and the same atoms of each slab alone, for up to three pairs of endings. The values are those of the pair with the highest work of separation less what its two cuts cost in the potential. Band edges are those of the unstrained bulk crystals in HSE06, plus any spin–orbit shift from r²SCAN in VASP, lined up by the atoms' potentials in each slab's middle, and followed to the interface along any field there.", "check_against_measurements": {"summary": "The valence offsets were compared with published measurements on 103 pairs, whatever face was measured, and the conduction offsets on 40, many of them derived from measured gaps. They were 0.91 and 0.93 eV off (root mean square). Half of the valence offsets were within 0.38 eV, but 19 missed by over 1 eV, and the worst by 3.9 eV. Sorted afterwards, those with a face that is said to be made neutral by a partly filled plane, or with a warning of a field, did no better than predicting no change, and those with a gap of over 6 eV were about 1.2 eV off. The work and the dipole are unchecked. About a fifth of the library was added after this comparison: most of its magnets, ordered alloys and semimetals, every crystal of over 24 atoms, and those with Pr, Nd or a noble gas.", "properties": {"valence offset": {"bar": "missed, with a mean error in a change of 0.92 eV, against a bar of 0.35 and 1.76 for predicting no change", "least_change_taken_as_resolved": "0.95 eV"}, "conduction offset": {"bar": "missed, with a mean error in a change of 0.70 eV, against a bar of 0.35 and 1.42 for predicting no change", "least_change_taken_as_resolved": "0.95 eV"}}}, "known_limit": "Where a line on other endings gives only their values, their warnings weren't printed. Such an ending may have a field, charge in its bands, next to no gap or rearranged atoms, as about half of those in a test of junctions did.", "warnings": ["Nothing tests whether the two crystals would react, or whether this interface could be grown. Other faces, endings or oxygen contents can give very different values."], "caution": "Some of these results are doubtful; see the notes after them.", "substrate": {"formula": "GeO2", "space_group": "P4_2/mnm", "lattice_lengths_A": [4.4, 4.4, 2.875], "face": "(100)", "cells_in_the_ending": 1, "outer_planes_before_relaxing": "O, Ge at 0.9 Å, O at 1.7 Å, O at 2.2 Å", "hse06_gap_eV": 3.75, "spin_orbit_coupling_included": true, "bare_ionisation_energy_eV": 9.57, "bare_electron_affinity_eV": 5.82}, "film": {"formula": "BaTiO3", "space_group": "P4mm", "lattice_lengths_A": [3.976, 3.976, 4.038], "face": "(100)", "cells_in_the_ending": 1, "outer_planes_before_relaxing": "TiO₂, BaO at 2.0 Å", "hse06_gap_eV": 3.28, "spin_orbit_coupling_included": true, "bare_ionisation_energy_eV": 7.43, "bare_electron_affinity_eV": 4.15}, "fit": "3 cells of BaTiO₃(100) on 4 of GeO₂(100), with [011] along [001], in 50.6 Å² and 171 atoms; the film is strained by +3.8% and +1.2% in the plane and −1.3% along its normal", "values": {"valence_offset_eV": 0.84, "conduction_offset_eV": 0.38, "work_of_separation_J_per_m2": 1.18, "shortest_distance_across_A": 1.81, "interface_dipole_eV": -1.3, "alignment": "staggered (type II), with the lower conduction edge in GeO₂ and the higher valence edge in BaTiO₃"}, "standard_errors": {}, "definitions": {"valence_offset_eV": "The film's valence edge less the substrate's.", "conduction_offset_eV": "The film's conduction edge less the substrate's.", "work_of_separation_J_per_m2": "The energy to part the interface into two relaxed slabs, with the film still strained.", "shortest_distance_across_A": "The shortest distance between an atom of the substrate and one of the film.", "interface_dipole_eV": "How far joining raises the film's levels against the substrate's, from where a common vacuum level puts them."}, "search": ["the learned potential PET-MAD, with D3's dispersion, relaxed 30 placings of 2 pairs of endings, and has a work of separation of 1.18 J/m² for this one", "GeO₂ ends, before relaxing and in one cell of its face, in O, Ge at 0.9 Å, O at 1.7 Å, O at 2.2 Å", "BaTiO₃ ends, before relaxing and in one cell of its face, in TiO₂, BaO at 2.0 Å"], "other_endings": ["in the same DFT with BaTiO₃ ending in BaO, TiO₂ at 2.0 Å, which ranks 0.69 J/m² behind: valence offset +3.55 eV, conduction offset +3.09 eV, dipole −1.94 eV and work of separation 0.49 J/m²"], "bonding": "shortest distance across 1.81 Å (O–Ge, the film's atom first); contacts within 1.17 times their covalent radii and 0.7 Å of both atoms' shortest: O–Ge 2.0 per nm² at 1.81 Å, Ti–O 5.9 per nm² at 2.04–2.34 Å", "structure": {"cell_A": [[-5.751, 0.0, 0.0], [-2.875, -8.799, 0.0], [0.0, 0.0, 50.4]], "symbols": "O Ge O O Ge O O Ge O O Ge O O Ge O O Ge O O Ge O O Ge O O Ge O O Ge O O Ge O O Ge O O Ge O O Ge O O Ge O O Ge O O Ge O O Ge O O Ge O O Ge O O Ge O O Ge O O Ge O O Ge O O Ge O O Ge O O Ge O O Ge O O Ge O O Ge O O Ge O O Ge O Ba O Ti O O Ba O Ti O O Ba O Ti O O Ba O Ti O O Ba O Ti O O Ba O Ti O O Ba O Ti O O Ba O Ti O O Ba O Ti O O Ba O Ti O O Ba O Ti O O Ba O Ti O O Ba O Ti O O Ba O Ti O O Ba O Ti O O", "substrate_atoms": 96, "positions_from_the_learned_potential_A": [[-5.75, -2.8, 6.82], [-4.31, -2.27, 7.79], [-5.75, -1.2, 8.56], [-4.31, -3.48, 9.18], [-5.75, -4.4, 9.99], [-4.31, -0.85, 10.84], [-5.75, -3.05, 11.34], [-4.31, -2.2, 12.2], [-5.75, -1.34, 13.05], [-4.31, -3.54, 13.54], [-5.75, -4.4, 14.4], [-4.31, -0.86, 15.25], [-5.75, -3.06, 15.74], [-4.31, -2.2, 16.6], [-5.75, -1.34, 17.45], [-4.31, -3.54, 17.94], [-5.75, -4.4, 18.79], [-4.31, -0.84, 19.62], [-5.74, -3.06, 20.16], [-4.28, -2.15, 20.96], [-5.72, -1.28, 21.73], [-4.35, -3.39, 22.45], [-5.82, -4.41, 23.13], [-4.29, -0.87, 24.08], [-2.88, -2.8, 6.82], [-1.44, -2.27, 7.79], [-2.88, -1.2, 8.56], [-1.44, -3.48, 9.18], [-2.88, -4.4, 9.99], [-1.44, -0.85, 10.84], [-2.88, -3.05, 11.34], [-1.44, -2.2, 12.2], [-2.88, -1.34, 13.05], [-1.44, -3.54, 13.54], [-2.88, -4.4, 14.4], [-1.44, -0.86, 15.25], [-2.88, -3.06, 15.74], [-1.44, -2.2, 16.6], [-2.88, -1.34, 17.45], [-1.44, -3.54, 17.94], [-2.88, -4.4, 18.79], [-1.44, -0.84, 19.63], [-2.88, -3.07, 20.15], [-1.46, -2.15, 20.98], [-2.87, -1.27, 21.82], [-1.45, -3.43, 22.35], [-2.96, -4.4, 23.12], [-1.31, -0.89, 23.99], [-5.75, -7.2, 6.82], [-4.31, -6.67, 7.79], [-5.75, -5.6, 8.56], [-4.31, -7.88, 9.18], [-5.75, -8.8, 9.99], [-4.31, -5.25, 10.84], [-5.75, -7.45, 11.34], [-4.31, -6.6, 12.2], [-5.75, -5.74, 13.05], [-4.31, -7.94, 13.54], [-2.88, 0.0, 14.4], [-4.31, -5.26, 15.25], [-5.75, -7.46, 15.74], [-4.31, -6.6, 16.6], [-5.75, -5.74, 17.45], [-4.31, -7.94, 17.94], [-2.88, 0.0, 18.79], [-4.32, -5.27, 19.68], [-5.76, -7.47, 20.2], [-4.32, -6.62, 21.02], [-5.79, -5.71, 21.88], [-4.27, -7.8, 22.47], [-5.65, -8.73, 23.48], [-4.41, -5.05, 24.12], [-2.88, -7.2, 6.82], [-7.19, -6.67, 7.79], [-2.88, -5.6, 8.56], [-7.19, -7.88, 9.18], [-2.88, -8.8, 9.99], [-7.19, -5.25, 10.84], [-2.88, -7.45, 11.34], [-7.19, -6.6, 12.2], [-2.88, -5.74, 13.05], [-7.19, -7.94, 13.54], [0.0, 0.0, 14.4], [-7.19, -5.26, 15.25], [-2.88, -7.46, 15.74], [-7.19, -6.6, 16.6], [-2.88, -5.74, 17.45], [-7.19, -7.94, 17.94], [0.0, 0.0, 18.79], [-7.19, -5.27, 19.67], [-2.87, -7.48, 20.2], [-7.2, -6.62, 21.02], [-2.88, -5.69, 21.86], [-7.19, -7.82, 22.54], [-5.72, -0.13, 23.11], [-7.3, -4.75, 24.24], [-1.76, -1.03, 43.51], [-4.47, -1.03, 43.58], [-4.7, -1.03, 41.71], [-3.07, -8.42, 41.7], [-5.94, -8.31, 41.7], [-1.74, -1.03, 39.69], [-4.48, -1.03, 39.7], [-4.71, -1.04, 37.76], [-3.04, -8.41, 37.76], [-5.92, -8.3, 37.76], [-1.74, -1.03, 35.8], [-4.49, -1.03, 35.8], [-4.71, -1.04, 33.83], [-3.04, -8.41, 33.84], [-5.92, -8.3, 33.84], [-1.74, -1.03, 31.87], [-4.49, -1.03, 31.88], [-4.71, -1.02, 29.9], [-3.04, -8.42, 29.88], [-5.91, -8.32, 29.93], [-1.72, -0.96, 27.83], [-4.4, -1.12, 27.97], [-4.79, -1.28, 25.98], [-2.8, -8.57, 26.12], [-5.55, -7.65, 24.95], [-4.64, -3.96, 43.51], [-1.59, -3.97, 43.58], [-1.82, -3.97, 41.71], [-3.07, -2.55, 41.7], [-5.94, -2.45, 41.7], [-4.62, -3.97, 39.69], [-1.61, -3.96, 39.7], [-1.84, -3.97, 37.76], [-3.04, -2.55, 37.76], [-5.92, -2.43, 37.76], [-4.62, -3.96, 35.8], [-1.61, -3.97, 35.8], [-1.84, -3.97, 33.83], [-3.04, -2.55, 33.84], [-5.92, -2.43, 33.84], [-4.62, -3.96, 31.87], [-1.61, -3.97, 31.88], [-1.87, -3.95, 29.95], [-3.06, -2.56, 30.0], [-5.93, -2.4, 29.94], [-4.61, -3.89, 28.06], [-1.66, -3.84, 28.05], [-1.83, -3.92, 26.18], [-3.05, -2.59, 26.0], [-6.0, -2.59, 26.06], [-7.51, -6.9, 43.51], [-4.47, -6.9, 43.58], [-4.7, -6.9, 41.71], [-5.94, -5.49, 41.7], [-3.07, -5.38, 41.7], [-7.5, -6.9, 39.69], [-4.48, -6.9, 39.7], [-4.71, -6.91, 37.76], [-5.91, -5.48, 37.76], [-3.04, -5.36, 37.76], [-7.49, -6.89, 35.8], [-4.49, -6.9, 35.8], [-4.71, -6.91, 33.83], [-5.91, -5.48, 33.84], [-3.04, -5.36, 33.84], [-7.49, -6.89, 31.87], [-4.49, -6.9, 31.88], [-4.73, -6.91, 29.86], [-5.92, -5.51, 29.91], [-3.05, -5.38, 29.9], [-7.49, -6.96, 27.88], [-4.59, -6.99, 27.88], [-4.65, -6.39, 25.96], [-5.98, -5.31, 26.34], [-3.07, -5.36, 26.29]], "relaxed_positions_A": [[-5.75, -2.8, 6.82], [-4.31, -2.27, 7.79], [-5.75, -1.2, 8.56], [-4.31, -3.48, 9.18], [-5.75, -4.4, 9.99], [-4.31, -0.85, 10.84], [-5.75, -3.05, 11.34], [-4.31, -2.2, 12.2], [-5.75, -1.34, 13.05], [-4.31, -3.54, 13.54], [-5.75, -4.4, 14.4], [-4.31, -0.86, 15.25], [-5.75, -3.06, 15.74], [-4.31, -2.2, 16.6], [-5.75, -1.34, 17.45], [-4.31, -3.54, 17.94], [-5.75, -4.4, 18.79], [-4.31, -0.85, 19.61], [-5.74, -3.06, 20.14], [-4.28, -2.15, 20.96], [-5.72, -1.27, 21.72], [-4.35, -3.4, 22.42], [-5.82, -4.42, 23.13], [-4.29, -0.9, 24.06], [-2.88, -2.8, 6.82], [-1.44, -2.27, 7.79], [-2.88, -1.2, 8.56], [-1.44, -3.48, 9.18], [-2.88, -4.4, 9.99], [-1.44, -0.85, 10.84], [-2.88, -3.05, 11.34], [-1.44, -2.2, 12.2], [-2.88, -1.34, 13.05], [-1.44, -3.54, 13.54], [-2.88, -4.4, 14.4], [-1.44, -0.86, 15.25], [-2.88, -3.06, 15.74], [-1.44, -2.2, 16.6], [-2.88, -1.34, 17.45], [-1.44, -3.54, 17.94], [-2.88, -4.4, 18.79], [-1.44, -0.85, 19.62], [-2.88, -3.07, 20.14], [-1.45, -2.16, 20.98], [-2.87, -1.27, 21.79], [-1.45, -3.44, 22.33], [-2.96, -4.41, 23.12], [-1.32, -0.92, 23.96], [-5.75, -7.2, 6.82], [-4.31, -6.67, 7.79], [-5.75, -5.6, 8.56], [-4.31, -7.88, 9.18], [-5.75, -8.8, 9.99], [-4.31, -5.25, 10.84], [-5.75, -7.45, 11.34], [-4.31, -6.6, 12.2], [-5.75, -5.74, 13.05], [-4.31, -7.94, 13.54], [-2.88, 0.0, 14.4], [-4.31, -5.26, 15.25], [-5.75, -7.46, 15.74], [-4.31, -6.6, 16.6], [-5.75, -5.74, 17.45], [-4.31, -7.94, 17.94], [-2.88, 0.0, 18.79], [-4.32, -5.28, 19.66], [-5.76, -7.48, 20.19], [-4.32, -6.63, 21.03], [-5.79, -5.72, 21.86], [-4.27, -7.81, 22.46], [-5.65, -8.73, 23.49], [-4.41, -5.05, 24.1], [-2.88, -7.2, 6.82], [-7.19, -6.67, 7.79], [-2.88, -5.6, 8.56], [-7.19, -7.88, 9.18], [-2.88, -8.8, 9.99], [-7.19, -5.25, 10.84], [-2.88, -7.45, 11.34], [-7.19, -6.6, 12.2], [-2.88, -5.74, 13.05], [-7.19, -7.94, 13.54], [0.0, 0.0, 14.4], [-7.19, -5.26, 15.25], [-2.88, -7.46, 15.74], [-7.19, -6.6, 16.6], [-2.88, -5.74, 17.45], [-7.19, -7.94, 17.94], [0.0, 0.0, 18.79], [-7.19, -5.28, 19.65], [-2.88, -7.48, 20.19], [-7.2, -6.63, 21.03], [-2.88, -5.69, 21.85], [-7.19, -7.82, 22.53], [-5.71, -0.14, 23.12], [-7.29, -4.78, 24.22], [-1.77, -1.04, 43.5], [-4.48, -1.05, 43.57], [-4.7, -1.05, 41.7], [-3.08, -8.43, 41.69], [-5.95, -8.33, 41.69], [-1.75, -1.05, 39.68], [-4.49, -1.04, 39.69], [-4.72, -1.05, 37.75], [-3.05, -8.43, 37.75], [-5.93, -8.31, 37.75], [-1.75, -1.04, 35.79], [-4.5, -1.04, 35.79], [-4.72, -1.05, 33.82], [-3.05, -8.43, 33.83], [-5.93, -8.31, 33.83], [-1.75, -1.04, 31.87], [-4.5, -1.04, 31.87], [-4.71, -1.04, 29.91], [-3.04, -8.43, 29.88], [-5.92, -8.33, 29.92], [-1.72, -0.97, 27.83], [-4.4, -1.13, 27.94], [-4.78, -1.3, 25.99], [-2.79, -8.58, 26.07], [-5.54, -7.67, 24.95], [-4.64, -3.98, 43.5], [-1.6, -3.98, 43.57], [-1.83, -3.98, 41.7], [-3.08, -2.57, 41.69], [-5.95, -2.46, 41.69], [-4.63, -3.98, 39.68], [-1.61, -3.98, 39.69], [-1.85, -3.99, 37.75], [-3.05, -2.56, 37.75], [-5.93, -2.44, 37.75], [-4.62, -3.97, 35.79], [-1.62, -3.98, 35.79], [-1.85, -3.99, 33.82], [-3.05, -2.56, 33.83], [-5.93, -2.44, 33.83], [-4.62, -3.97, 31.87], [-1.62, -3.98, 31.87], [-1.87, -3.96, 29.95], [-3.06, -2.57, 29.99], [-5.94, -2.42, 29.93], [-4.61, -3.9, 28.06], [-1.66, -3.85, 28.03], [-1.82, -3.93, 26.18], [-3.04, -2.6, 25.98], [-6.0, -2.61, 26.03], [-7.52, -6.91, 43.5], [-4.48, -6.91, 43.57], [-4.7, -6.91, 41.7], [-5.95, -5.5, 41.69], [-3.08, -5.39, 41.69], [-7.5, -6.91, 39.68], [-4.49, -6.91, 39.69], [-4.72, -6.92, 37.75], [-5.92, -5.49, 37.75], [-3.05, -5.38, 37.75], [-7.5, -6.91, 35.79], [-4.5, -6.91, 35.79], [-4.72, -6.92, 33.82], [-5.92, -5.49, 33.83], [-3.05, -5.38, 33.83], [-7.5, -6.91, 31.87], [-4.5, -6.91, 31.87], [-4.73, -6.93, 29.89], [-5.92, -5.53, 29.9], [-3.05, -5.39, 29.89], [-7.49, -6.98, 27.88], [-4.59, -7.02, 27.85], [-4.64, -6.41, 25.99], [-5.97, -5.33, 26.34], [-3.07, -5.38, 26.28]], "largest_force_eV_per_A": 0.098}, "notes_on_the_results": {"warnings": ["The slab of BaTiO₃ carries a field, by which its levels are put 0.22 eV lower at the interface than in its middle. The values are less sure for that.", "In the slab of BaTiO₃, the elements' potentials have shifted from the bulk's by amounts that differ by 0.51 eV, and their mean places its edges.", "The interface has rearranged, moving an atom of O in BaTiO₃ by 1.3 Å. The work includes that, and another search could end elsewhere."]}, "run_times": ["structure search with the learned potential PET-MAD and D3 (171 atoms): 517 s on 16 vCPUs (AMD EPYC).", "r²SCAN+rVV10 potentials and edges of a bulk crystal in our DFT code, 2 runs (5 to 6 atoms): 4 to 7 s each on 16 vCPUs (AMD EPYC, Intel Xeon).", "HSE06 band edges of a bulk crystal in our DFT code, 2 runs (5 to 6 atoms): 5 to 14 s each on 16 vCPUs (AMD EPYC, Intel Xeon).", "r²SCAN+rVV10 relaxation of a slab in our DFT code, 5 runs (75 to 171 atoms): 55 to 742 s each on 16 vCPUs (AMD EPYC, Intel Xeon).", "r²SCAN+rVV10 single point of a slab in our DFT code, 5 runs (75 to 171 atoms): 42 to 225 s each on 16 vCPUs (AMD EPYC, Intel Xeon)."]}